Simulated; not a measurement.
{"formula": "GdSc(BO3)2", "space_group": "R-3", "property": "effective masses", "method": {"name": "r²SCAN without spin–orbit coupling or phonons, as the bare bands' conductivity masses, averaged over each edge's carriers at 300 K", "program": "The DFT code and BoltzTraP2 26.3.1"}, "notes": ["A carrier's mass is the harmonic mean over directions.", "The distance to the next band is the least at one k-point, among the states within 0.1 eV of the edge.", "A density-of-states mass is that of one band with both spins which would hold as many carriers.", "Spin–orbit coupling on its heavy atoms can change the masses markedly.", "The moments are held in their order, which a real crystal may have lost at 300 K. Another order, even of nearly the same energy, can halve or double a heavy mass.", "Values are capped at 50 mₑ. A heavier mass is only rough, and the interpolation's noise can make it far too light.", "Coordinates of k are in the reciprocal axes of the conventional cell.", "The remaining notes are on the crystal's structure and ground state.", "The gap in r²SCAN is typically 20 to 30% too narrow, by our tests.", "r²SCAN can choose the wrong magnetic order, or give one to a crystal that really has none."], "caution": "Some of these results are doubtful; see the notes after them.", "values": {"electron_mass_mₑ": "over 50", "electron_masses_by_direction_mₑ": {"in the ab plane": "over 50", "along c": "over 50"}, "electron_density_of_states_mass_mₑ": 38, "effective_density_of_conduction_states_at_300_K_per_cm3": 5.9e+21, "conduction_bottom_at": "Γ", "distance_to_the_next_conduction_band_of_its_spin_eV": 0.0, "distance_to_the_conduction_bottom_of_the_other_spin_eV": 0.42, "hole_mass_mₑ": 1.7, "hole_masses_by_direction_mₑ": {"in the ab plane": 1.4, "along c": 2.4}, "hole_density_of_states_mass_mₑ": 2.3, "effective_density_of_valence_states_at_300_K_per_cm3": 9e+19, "valence_top_at": "zone-boundary point k = (0, 0.5, 1)", "distance_to_the_next_valence_band_of_its_spin_eV": 0.38, "distance_to_the_valence_top_of_the_other_spin_eV": 0.18}, "structure": {"cell": {"a": 4.898, "c": 16.097}, "sites": [["Gd", "3a", 0, 0, 0], ["Sc", "3b", 0, 0, 0.5], ["B", "6c", 0, 0, 0.2439], ["O", "18f", 0.0252, 0.2929, 0.2454]], "relaxed_in": "r²SCAN", "starting_structure": "a guess, made by putting other elements into another crystal's structure, and relaxing or resizing it with learned potentials"}, "ground_state": {"method": "r²SCAN", "program": "dft", "energy_above_hull_meV_per_atom": 14, "magnetic_order": "ferromagnetic", "kind_of_order_is_decided_in_this_method": false}, "notes_on_the_results": {"notes": ["Electrons, whose edge lies at Γ: 200 mₑ in the ab plane and 250 along c, with a harmonic mean of 210. Their density-of-states mass, that of one band with both spins which would hold as many carriers as all their valleys do, is 38.0 mₑ. At the edge's own wavevector, the next band of its spin lies 0.03 eV higher. Among the states within 0.1 eV of the edge, that vertical distance falls to zero. The other spin's edge lies about 0.42 eV higher.", "HSE06 puts the conduction bottom at zone-boundary point k = (0, 0.5, 1), so the electrons' masses may differ from these.", "The conduction bottom may be gadolinium's empty 4f level, as it chiefly was in 13 of the 29 crystals with Gd and a gap over 4 eV whose edges we analysed. The electrons' masses then depend strongly on where that level falls, and in one repeat a second code's was nearly three times as heavy.", "The remaining notes are on the crystal's structure and ground state.", "The magnetic order is undecided, since the lowest states are too close to rank with confidence.", "The gap depends on the order: in r²SCAN and on the same k-points, another state, with opposed spins and no net moment, has a gap that is 0.08 eV wider."], "on_the_method": {"known_error": "We have no test on magnets or on bands as narrow as its electrons', whose masses depend strongly on the functional, and whose real carriers often hop as small polarons."}}, "run_times": {"this_property": ["r²SCAN single point with band energies, 5 runs (10 atoms, 8×8×8 k-mesh, spin-polarised): from 13 s (bands at 290 k-points) to 18 s (bands at 320 k-points) on 16 vCPUs (Intel Xeon), summing to 79 s.", "BoltzTraP2, band interpolation and Boltzmann transport (10 atoms, 14 bands, 624 irreducible k-points): 14 s on 4 vCPUs (AMD EPYC).", "Together these used 22 vCPU-minutes."]}}